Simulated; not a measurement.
{"formula": "Ba7Pt(BO3)6", "space_group": "R-3", "property": "effective masses", "method": {"name": "r²SCAN without spin–orbit coupling or phonons, as the bare bands' conductivity masses, averaged over each edge's carriers at 300 K", "program": "The DFT code and BoltzTraP2 26.3.1"}, "notes": ["A carrier's mass is the harmonic mean over directions.", "The distance to the next band is the least at one k-point, among the states within 0.1 eV of the edge.", "A density-of-states mass gives the effective density of states at 300 K, and can lie under the conductivity mass where a band isn't parabolic.", "Spin–orbit coupling on its heavy atoms can change the masses markedly.", "Values are capped at 50 mₑ. A heavier mass is only rough, and the interpolation's noise can make it far too light.", "Coordinates of k are in the reciprocal axes of the conventional cell.", "The remaining notes are on the crystal's structure and ground state.", "In our tests on compounds of Rh, Ir, Pd, Pt or Au with oxygen or a halogen, the gap in r²SCAN was typically 30 to 50% narrower than HSE06's, which may itself be too wide.", "With spin–orbit coupling a gap in r²SCAN is usually too narrow, so it needn't be nearer the real one than the gap without."], "caution": "Some of these results are doubtful; see the notes after them.", "structure": {"cell": {"a": 13.09, "c": 9.503}, "sites": [["Ba", "3a", 0, 0, 0], ["Ba", "18f", 0.0347, 0.4668, 0.2995], ["Pt", "3b", 0, 0, 0.5], ["B", "18f", 0.0561, 0.1879, 0.2555], ["O", "18f", 0.0092, 0.2536, 0.2048], ["O", "18f", 0.0261, 0.1481, 0.3964], ["O", "18f", 0.0346, 0.8668, 0.1809]], "relaxed_in": "r²SCAN", "starting_structure": "a guess, made by putting other elements into another crystal's structure, and relaxing or resizing it with learned potentials"}, "values": {"electron_mass_mₑ": "over 50", "electron_masses_by_direction_mₑ": {"in the ab plane": "over 50", "along c": "over 50"}, "electron_density_of_states_mass_mₑ": 32, "effective_density_of_conduction_states_at_300_K_per_cm3": 4.5e+21, "conduction_bottom_at": "Γ", "distance_to_the_next_conduction_band_eV": 0.0, "hole_mass_mₑ": 15, "hole_masses_by_direction_mₑ": {"in the ab plane": 17, "along c": 12}, "hole_density_of_states_mass_mₑ": 19, "effective_density_of_valence_states_at_300_K_per_cm3": 2e+21, "valence_top_at": "zone-boundary point k = (0.5, 0, 0.5)", "distance_to_the_next_valence_band_eV": 0.0}, "ground_state": {"method": "r²SCAN", "program": "dft", "energy_above_hull_meV_per_atom": 0, "magnetic_order": "none"}, "notes_on_the_results": {"notes": ["The conduction band comes within 0.02 eV of its bottom at the zone-boundary point k = (0.5, 0, 0.5) too.", "Electrons, whose edge lies at Γ: 90 mₑ in the ab plane and 120 along c, with a harmonic mean of 99. Their band comes within 0.02 eV of that edge at the zone-boundary point k = (0.5, 0, 0.5), where the gap counts as direct. Their density-of-states mass, with all bands and valleys, is 31.7 mₑ. Two bands meet at the edge.", "HSE06 puts the valence top near k = (0.33, 0.33, 0), so the holes' masses may differ from these."], "on_the_method": {"known_error": "We have no test on bands as narrow as its electrons' and holes', whose masses depend strongly on the functional, and whose real carriers often hop as small polarons."}}, "run_times": {"this_property": ["r²SCAN single point with band energies, 5 runs (32 atoms, 3×3×3 k-mesh): from 11 s (bands at 23 k-points) to 47 s (bands at 320 k-points) on 16 vCPUs (AMD EPYC), summing to 3.0 min.", "r²SCAN single point with band energies (32 atoms, 3×3×3 k-mesh, bands at 2 k-points): 17 s on 4 vCPUs (AMD EPYC).", "BoltzTraP2, band interpolation and Boltzmann transport (32 atoms, 9 bands, 266 irreducible k-points): 6 s on 4 vCPUs (AMD EPYC).", "Together these used 49 vCPU-minutes."]}}